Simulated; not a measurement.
{"formula": "FrCrP2S7", "space_group": "C2", "property": "Bader charges", "method": {"name": "r²SCAN+rVV10, with Bader's analysis of the density", "program": "our DFT code", "known_error": "In our tests on over 100 crystals, our DFT code's and VASP's mean charges of an element differed by 0.01 e in the median, and by about 0.3 e at most, in perchlorates, where our DFT code's match a calculation with all the electrons."}, "notes": ["Sites are numbered by element in the order of the structure's list, and are given only where an element's atoms differ by 0.05 e or more.", "A Bader charge is not an oxidation state: in a salt it's usually smaller, and in an alloy it also counts how the atoms share the space.", "Our own script averages the atoms' charges, and gives any maximum of the density on a bond between two like atoms of a non-metal or metalloid to those atoms.", "The values leave out spin–orbit coupling.", "The remaining notes are on the crystal's structure and ground state.", "Nearly all the compounds of Fr from which the hull is built are copies of like elements' compounds, so a missing competing phase is likelier than usual.", "Without a U, the gap in r²SCAN+rVV10 of a compound with moments on an open d shell can be several times too narrow.", "r²SCAN+rVV10 can choose the wrong magnetic order, or give one to a crystal that really has none."], "structure": {"cell": {"a": 8.615, "b": 9.529, "c": 6.861, "beta": 97.36}, "sites": [["Fr", "2a", 0, 0, 0], ["Cr", "2b", 0, 0.4118, 0.5], ["P", "4c", 0.1998, 0.7617, 0.5735], ["S", "2b", 0, 0.8948, 0.5], ["S", "4c", 0.1374, 0.588, 0.7118], ["S", "4c", 0.1593, 0.3841, 0.2377], ["S", "4c", 0.1832, 0.2402, 0.6619]], "relaxed_in": "r²SCAN+rVV10", "starting_structure": "a guess, made by putting other elements into another crystal's structure, with its cell estimated from like compounds, by learned potentials and a fit to DFT's volumes"}, "values": {"mean_charges_e": {"Fr": 0.86, "Cr": 1.42, "P": 1.6, "S": -0.78}, "charges_of_unlike_sites_e": {"S1": -0.62, "S2": -0.85, "S3": -0.8, "S4": -0.79}, "mean_basin_volumes_Å3": {"Fr": 41.5, "Cr": 9.8, "P": 10.1, "S": 29.4}}, "ground_state": {"method": "r²SCAN+rVV10", "program": "our DFT code", "energy_above_hull_meV_per_atom": 0, "magnetic_order": "antiferromagnetic"}, "run_times": {"this_property": ["Our DFT code, r²SCAN+rVV10 single point with Bader charges (22 atoms, 72 k-points, spin-polarised): 89 s on 16 vCPUs (Intel Xeon)."]}}